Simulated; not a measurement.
{"material": "Ia-3 Lu₂O₃(100) on Pnna GeAsSe(001)", "family": "junctions of semiconductors and insulators", "design": {"substrate": "GeAsSe", "film": "Lu2O3", "fit": 1}, "method": "One abrupt interface between two stoichiometric slabs in vacuum, at 0 K, with the film strained to the substrate. Indices are on the axes of each space group's standard setting. Each crystal was relaxed beforehand in r²SCAN+rVV10 in VASP. The learned potential PET-MAD ranked its faces and endings, and with D3 chose the arrangement, and but for magnetic metals and some other magnets set the film's thinning and inner displacements and each slab's far face, which DFT holds as they are. r²SCAN+rVV10 in our DFT code (PAW, 480 eV, dipole correction) relaxed up to 6 Å on each side of the interface, and the same atoms of each slab alone, for up to three pairs of endings. The values are those of the pair with the highest work of separation less the cost of its two cuts, which is the potential's less what the bare slabs gain in DFT. Band edges are those of the unstrained bulk crystals in HSE06, plus any spin–orbit shift from r²SCAN in VASP, lined up by the atoms' potentials in each slab's middle, and followed to the interface along any field there.", "check_against_measurements": {"summary": "The valence offsets were compared with published measurements on 103 pairs, whatever face was measured, and the conduction offsets on 40, many of them derived from measured gaps. They were 0.91 and 0.93 eV off (root mean square). Half of the valence offsets were within 0.38 eV, but 19 missed by over 1 eV, and the worst by 3.9 eV. Sorted afterwards, those with a face that is said to be made neutral by a partly filled plane, or with a warning of a field, did no better than predicting no change, and those with a gap of over 6 eV were about 1.2 eV off. The work and the dipole are unchecked. About a fifth of the library was added after this comparison: most of its magnets, ordered alloys and semimetals, every crystal of over 24 atoms, and those with Pr, Nd or a noble gas.", "properties": {"valence offset": {"bar": "missed, with a mean error in a change of 0.92 eV, against a bar of 0.35 and 1.76 for predicting no change", "least_change_taken_as_resolved": "0.95 eV"}, "conduction offset": {"bar": "missed, with a mean error in a change of 0.70 eV, against a bar of 0.35 and 1.42 for predicting no change", "least_change_taken_as_resolved": "0.95 eV"}}}, "warnings": ["The 4f electrons of Lu are held in the core, as for a trivalent atom, by pslibrary's PAW files with an added f projector that was set by agreement with VASP.", "Only those faces of Lu₂O₃ that have small cells were tried, so it may have one of lower energy.", "Nothing tests how far the two crystals would react in time, or whether this interface could be grown. Other faces, endings or oxygen contents can give very different values."], "caution": "Some of these results are doubtful; see the notes after them.", "substrate": {"formula": "GeAsSe", "space_group": "Pnna", "face": "(001)", "cells_in_the_ending": 1, "outer_planes_before_relaxing": "As₂Se₂, Ge₃ at 1.6 Å, Ge at 1.8 Å", "on_the_relaxed_bare_face": "each element's outermost atom lies at a depth of 0.0 Å for Se, 0.3 Å for As and 1.5 Å for Ge", "hse06_gap_eV": 2.28, "r2scan_rvv10_gap_without_spin_orbit_coupling_eV": 1.83, "spin_orbit_coupling_included": true, "bare_ionisation_energy_eV": 6.04, "bare_electron_affinity_eV": 3.76}, "film": {"formula": "Lu2O3", "space_group": "Ia-3", "face": "(100)", "cells_in_the_ending": 1, "outer_planes_before_relaxing": "O₂, Lu₂ at 1.2 Å, Lu₂ at 1.6 Å, O₆ at 2.4 Å (the cut goes through a plane of O₈, and leaves it partly filled, with O₂)", "on_the_relaxed_bare_face": "each element's outermost atom lies at a depth of 0.0 Å for O and 1.2 Å for Lu", "note": "The lattice lengths are the unstrained crystal's, and the bare levels the strained film's.", "hse06_gap_eV": 5.72, "r2scan_rvv10_gap_without_spin_orbit_coupling_eV": 4.64, "spin_orbit_coupling_included": true, "bare_ionisation_energy_eV": 7.81, "bare_electron_affinity_eV": 2.09}, "fit": "1 cell of Lu₂O₃(100) on 2 of GeAsSe(001), with [001] along [100], in 103.7 Å² and 256 atoms; the film is strained by −0.5% and −0.6% in the plane and +0.6% along its normal", "values": {"valence_offset_eV": -2.66, "conduction_offset_eV": 0.78, "work_of_separation_J_per_m2": 0.9, "shortest_distance_across_A": 1.8, "interface_dipole_eV": -0.89, "alignment": "straddling (type I), with the lower conduction edge in GeAsSe and the higher valence edge in GeAsSe"}, "standard_errors": {}, "definitions": {"valence_offset_eV": "The film's valence edge less the substrate's.", "conduction_offset_eV": "The film's conduction edge less the substrate's.", "work_of_separation_J_per_m2": "The energy to part the interface into two relaxed slabs, with the film still strained.", "shortest_distance_across_A": "The shortest distance between an atom of the substrate and one of the film.", "interface_dipole_eV": "How far joining raises the film's levels against the substrate's, from where a common vacuum level puts them."}, "search": ["the learned potential PET-MAD, with D3's dispersion, relaxed 64 placings of 2 pairs of endings, and has a work of separation of 0.93 J/m² for this one", "GeAsSe ends, before relaxing and in one cell of its face, in As₂Se₂, Ge₃ at 1.6 Å, Ge at 1.8 Å", "Lu₂O₃ ends, before relaxing and in one cell of its face, in O₂, Lu₂ at 1.2 Å, Lu₂ at 1.6 Å, O₆ at 2.4 Å (the cut goes through a plane of O₈, and leaves it partly filled, with O₂)"], "other_endings": ["in the same DFT with Lu₂O₃ ending in O, Lu₂ at 1.2 Å, Lu₂ at 1.6 Å, O₇ at 2.4 Å (the cut goes through a plane of O₈, and leaves it partly filled, with O), which ranks 0.08 J/m² behind: valence offset −0.60 eV, conduction offset +2.84 eV, dipole −0.88 eV and work of separation 0.89 J/m², with a bare ionisation energy of 5.75 eV for Lu₂O₃ and O–Ge nearest across (its joined cell's furthest atom, of Ge, moved 1.22 Å; less sure, for states deep in a bare slab's gap and a rearranged joined cell)"], "bonding": "shortest distance across 1.80 Å (O–Ge, the film's atom first); contacts within 1.17 times their covalent radii and 0.7 Å of both atoms' shortest: O–Ge 1.9 per nm² at 1.80–1.81 Å, Lu–As 3.9 per nm² at 3.00–3.14 Å, Lu–Se 3.9 per nm² at 3.01–3.53 Å", "structure": {"cell_A": [[10.182, 0.0, 0.0], [0.0, 10.189, 0.0], [0.0, 0.0, 60.48]], "symbols": "Se Se As As Ge Ge Ge Ge As As Se Se Se Se As As Ge Ge Ge Ge As As Se Se Se Se As As Ge Ge Ge Ge As As Se Se Se Se As As Ge Ge Ge Ge As As Se Se Se Se As As Ge Ge Ge Ge As As Se Se Se Se As As Ge Ge Ge Ge As As Se Se Se Se As As Ge Ge Ge Ge As As Se Se Se Se As As Ge Ge Ge Ge As As Se Se O O Lu Lu Lu Lu O O O O O O O O O O Lu Lu Lu Lu Lu Lu Lu Lu O O O O O O O O O O O O Lu Lu Lu Lu Lu Lu Lu Lu O O O O O O O O O O O O Lu Lu Lu Lu Lu Lu Lu Lu O O O O O O O O O O O O Lu Lu Lu Lu Lu Lu Lu Lu O O O O O O O O O O O O Lu Lu Lu Lu Lu Lu Lu Lu O O O O O O O O O O O O Lu Lu Lu Lu Lu Lu Lu Lu O O O O O O O O O O O O Lu Lu Lu Lu Lu Lu Lu Lu O O O O O O O O O O Lu Lu Lu Lu O O", "substrate_atoms": 96, "positions_from_the_learned_potential_A": [[4.74, 1.58, 7.75], [2.9, 8.61, 7.74], [0.4, 5.96, 8.02], [2.15, 4.23, 8.02], [3.82, 10.19, 9.23], [1.52, 7.64, 9.42], [1.03, 2.56, 9.42], [3.82, 5.1, 9.62], [0.41, 9.31, 10.83], [2.15, 0.88, 10.82], [4.72, 3.49, 11.1], [2.92, 6.7, 11.1], [0.36, 6.69, 13.72], [2.18, 3.5, 13.72], [4.69, 0.87, 13.96], [2.95, 9.32, 13.96], [1.27, 5.09, 15.21], [3.6, 2.55, 15.38], [4.04, 7.64, 15.38], [1.27, 0.0, 15.56], [4.69, 4.22, 16.81], [2.95, 5.97, 16.81], [0.36, 8.6, 17.05], [2.18, 1.59, 17.05], [4.73, 1.59, 19.64], [2.91, 8.6, 19.64], [0.4, 5.97, 19.88], [2.15, 4.22, 19.88], [3.82, 0.0, 21.13], [1.5, 7.64, 21.31], [1.05, 2.55, 21.31], [3.82, 5.09, 21.48], [0.4, 9.32, 22.73], [2.15, 0.87, 22.73], [4.73, 3.5, 22.97], [2.91, 6.69, 22.97], [0.44, 6.61, 25.53], [2.23, 3.19, 25.61], [4.51, 0.85, 26.24], [2.97, 9.11, 26.25], [1.38, 4.86, 26.85], [3.77, 2.0, 28.27], [3.74, 7.92, 28.25], [1.08, 10.19, 27.43], [4.71, 4.23, 28.71], [2.81, 5.69, 28.69], [10.09, 8.63, 28.86], [1.54, 1.64, 29.05], [9.83, 1.58, 7.75], [7.99, 8.61, 7.74], [5.49, 5.96, 8.02], [7.24, 4.23, 8.02], [8.91, 10.19, 9.23], [6.61, 7.64, 9.42], [6.12, 2.56, 9.42], [8.91, 5.1, 9.62], [5.5, 9.31, 10.83], [7.24, 0.88, 10.82], [9.81, 3.49, 11.1], [8.02, 6.7, 11.1], [5.46, 6.69, 13.72], [7.27, 3.5, 13.72], [9.78, 0.87, 13.96], [8.04, 9.32, 13.96], [6.36, 5.09, 15.21], [8.69, 2.55, 15.38], [9.13, 7.64, 15.38], [6.36, 0.0, 15.56], [9.78, 4.22, 16.81], [8.04, 5.97, 16.81], [5.46, 8.6, 17.05], [7.27, 1.59, 17.05], [9.82, 1.59, 19.64], [8.0, 8.6, 19.64], [5.49, 5.97, 19.88], [7.24, 4.22, 19.88], [8.91, 0.0, 21.13], [6.59, 7.64, 21.31], [6.14, 2.55, 21.31], [8.91, 5.09, 21.48], [5.49, 9.32, 22.73], [7.24, 0.87, 22.73], [9.82, 3.5, 22.97], [8.0, 6.69, 22.97], [5.26, 6.78, 25.65], [7.09, 3.38, 25.51], [9.75, 0.78, 25.66], [7.95, 9.19, 25.66], [6.13, 5.09, 26.86], [8.64, 2.47, 27.04], [9.04, 7.5, 27.05], [6.41, 9.96, 27.41], [9.74, 4.15, 28.41], [7.95, 5.81, 28.41], [5.96, 8.33, 29.05], [7.58, 1.33, 28.84], [9.99, 1.09, 52.73], [7.7, 8.72, 52.74], [6.84, 7.44, 51.5], [0.66, 2.38, 51.5], [3.75, 4.91, 51.1], [8.84, 10.0, 51.58], [2.51, 3.18, 50.68], [0.04, 8.59, 50.43], [7.46, 1.23, 50.42], [4.98, 6.65, 50.69], [9.83, 3.83, 50.41], [7.86, 5.98, 50.41], [7.41, 8.64, 49.9], [2.46, 5.96, 49.92], [0.1, 1.18, 49.9], [5.04, 3.86, 49.93], [8.7, 2.45, 49.18], [8.99, 7.36, 49.19], [3.78, 7.34, 48.98], [3.73, 2.47, 48.98], [6.4, 5.27, 49.07], [0.96, 9.73, 48.95], [1.11, 4.54, 49.07], [6.55, 0.09, 48.95], [0.17, 6.1, 47.98], [5.17, 8.78, 48.02], [7.33, 3.72, 47.98], [2.34, 1.04, 48.02], [4.76, 6.02, 47.7], [2.75, 3.8, 47.69], [7.92, 0.95, 47.62], [9.77, 8.86, 47.62], [5.1, 1.36, 47.73], [7.56, 6.48, 47.56], [10.13, 3.34, 47.56], [2.4, 8.46, 47.73], [3.75, 10.0, 46.83], [8.85, 4.91, 46.77], [0.87, 7.44, 46.45], [1.51, 2.36, 46.45], [6.64, 2.37, 46.45], [6.0, 7.46, 46.45], [8.85, 10.0, 46.06], [3.75, 4.91, 46.09], [7.53, 8.45, 45.3], [5.08, 3.34, 45.3], [2.43, 6.47, 45.3], [10.17, 1.37, 45.3], [7.87, 3.81, 45.19], [9.82, 6.0, 45.19], [4.75, 8.91, 45.18], [2.76, 0.91, 45.18], [2.31, 3.69, 44.86], [7.39, 1.05, 44.86], [5.21, 6.13, 44.86], [0.12, 8.77, 44.86], [3.76, 7.46, 43.85], [3.75, 2.36, 43.85], [8.85, 2.36, 43.85], [8.85, 7.46, 43.85], [1.2, 0.15, 43.85], [6.31, 4.57, 43.85], [6.31, 9.67, 43.85], [1.2, 5.24, 43.85], [5.21, 1.03, 42.84], [0.12, 3.68, 42.83], [2.3, 8.79, 42.83], [7.39, 6.14, 42.83], [9.82, 0.91, 42.51], [7.87, 8.91, 42.51], [2.76, 6.0, 42.51], [4.76, 3.82, 42.51], [10.17, 6.47, 42.39], [2.43, 1.38, 42.4], [5.08, 8.43, 42.4], [7.53, 3.35, 42.39], [8.85, 4.91, 41.61], [3.76, 10.0, 41.62], [5.97, 2.36, 41.27], [6.64, 7.46, 41.27], [1.54, 7.46, 41.27], [0.88, 2.36, 41.27], [3.76, 4.91, 40.93], [8.85, 10.0, 40.92], [2.44, 3.35, 40.15], [10.17, 8.43, 40.15], [7.52, 1.38, 40.15], [5.08, 6.47, 40.15], [2.78, 8.91, 40.04], [4.73, 0.91, 40.04], [9.84, 3.82, 40.03], [7.85, 6.0, 40.03], [7.4, 8.79, 39.71], [2.3, 6.14, 39.71], [0.12, 1.03, 39.71], [5.21, 3.68, 39.71], [8.85, 2.36, 38.7], [8.85, 7.46, 38.69], [3.76, 7.46, 38.7], [3.76, 2.36, 38.7], [6.29, 5.25, 38.69], [1.22, 9.67, 38.7], [1.22, 4.57, 38.69], [6.29, 0.15, 38.7], [0.12, 6.13, 37.68], [5.21, 8.77, 37.68], [7.4, 3.69, 37.68], [2.3, 1.05, 37.68], [4.73, 6.01, 37.36], [2.78, 3.81, 37.36], [7.85, 0.9, 37.36], [9.85, 8.91, 37.36], [5.08, 1.37, 37.24], [7.52, 6.47, 37.24], [10.17, 3.34, 37.25], [2.43, 8.44, 37.24], [3.76, 10.0, 36.5], [8.85, 4.91, 36.46], [0.9, 7.45, 36.1], [1.55, 2.37, 36.1], [6.61, 2.37, 36.1], [5.97, 7.45, 36.1], [8.85, 10.01, 35.71], [3.75, 4.91, 35.77], [7.5, 8.47, 34.8], [5.06, 3.35, 34.98], [2.46, 6.48, 34.97], [0.02, 1.35, 34.8], [7.85, 3.83, 34.86], [9.85, 6.0, 34.85], [4.68, 8.9, 34.92], [2.83, 0.93, 34.92], [2.27, 3.7, 34.56], [7.41, 1.06, 34.52], [5.25, 6.13, 34.56], [0.1, 8.76, 34.52], [3.84, 7.38, 33.4], [3.67, 2.45, 33.41], [8.81, 2.52, 33.55], [8.88, 7.31, 33.55], [1.44, 0.09, 33.61], [6.25, 4.61, 33.46], [6.08, 9.74, 33.6], [1.27, 5.23, 33.45], [5.22, 1.13, 32.44], [10.13, 3.83, 32.54], [2.3, 8.71, 32.44], [7.57, 6.01, 32.54], [2.75, 6.01, 32.16], [4.76, 3.83, 32.18], [10.16, 6.58, 31.94], [2.41, 1.25, 32.17], [5.11, 8.58, 32.17], [7.54, 3.26, 31.94], [8.85, 4.92, 31.3], [3.76, 10.01, 31.19], [5.79, 2.53, 30.96], [1.72, 7.32, 30.95], [2.95, 8.62, 29.71], [4.54, 1.25, 29.72]], "relaxed_positions_A": [[4.74, 1.58, 7.75], [2.9, 8.61, 7.74], [0.4, 5.96, 8.02], [2.15, 4.23, 8.02], [3.82, 10.19, 9.23], [1.52, 7.64, 9.42], [1.03, 2.56, 9.42], [3.82, 5.1, 9.62], [0.41, 9.31, 10.83], [2.15, 0.88, 10.82], [4.72, 3.49, 11.1], [2.92, 6.7, 11.1], [0.36, 6.69, 13.72], [2.18, 3.5, 13.72], [4.69, 0.87, 13.96], [2.95, 9.32, 13.96], [1.27, 5.09, 15.21], [3.6, 2.55, 15.38], [4.04, 7.64, 15.38], [1.27, 0.0, 15.56], [4.69, 4.22, 16.81], [2.95, 5.97, 16.81], [0.36, 8.6, 17.05], [2.18, 1.59, 17.05], [4.73, 1.59, 19.64], [2.91, 8.6, 19.64], [0.4, 5.97, 19.88], [2.15, 4.22, 19.88], [3.82, 0.0, 21.13], [1.5, 7.64, 21.31], [1.05, 2.55, 21.31], [3.82, 5.09, 21.48], [0.4, 9.32, 22.73], [2.15, 0.87, 22.73], [4.73, 3.5, 22.97], [2.91, 6.69, 22.97], [0.45, 6.62, 25.56], [2.22, 3.16, 25.64], [4.53, 0.84, 26.28], [2.99, 9.11, 26.29], [1.38, 4.86, 26.86], [3.77, 2.01, 28.29], [3.75, 7.92, 28.28], [1.08, 10.19, 27.44], [4.72, 4.25, 28.72], [2.81, 5.68, 28.71], [10.1, 8.62, 28.88], [1.55, 1.63, 29.08], [9.83, 1.58, 7.75], [7.99, 8.61, 7.74], [5.49, 5.96, 8.02], [7.24, 4.23, 8.02], [8.91, 10.19, 9.23], [6.61, 7.64, 9.42], [6.12, 2.56, 9.42], [8.91, 5.1, 9.62], [5.5, 9.31, 10.83], [7.24, 0.88, 10.82], [9.81, 3.49, 11.1], [8.02, 6.7, 11.1], [5.46, 6.69, 13.72], [7.27, 3.5, 13.72], [9.78, 0.87, 13.96], [8.04, 9.32, 13.96], [6.36, 5.09, 15.21], [8.69, 2.55, 15.38], [9.13, 7.64, 15.38], [6.36, 0.0, 15.56], [9.78, 4.22, 16.81], [8.04, 5.97, 16.81], [5.46, 8.6, 17.05], [7.27, 1.59, 17.05], [9.82, 1.59, 19.64], [8.0, 8.6, 19.64], [5.49, 5.97, 19.88], [7.24, 4.22, 19.88], [8.91, 0.0, 21.13], [6.59, 7.64, 21.31], [6.14, 2.55, 21.31], [8.91, 5.09, 21.48], [5.49, 9.32, 22.73], [7.24, 0.87, 22.73], [9.82, 3.5, 22.97], [8.0, 6.69, 22.97], [5.29, 6.78, 25.66], [7.09, 3.35, 25.55], [9.76, 0.77, 25.66], [7.95, 9.2, 25.66], [6.14, 5.08, 26.87], [8.68, 2.46, 27.05], [9.03, 7.5, 27.05], [6.43, 9.96, 27.44], [9.74, 4.16, 28.43], [7.96, 5.8, 28.44], [5.97, 8.34, 29.09], [7.6, 1.34, 28.87], [10.0, 1.12, 52.65], [7.71, 8.75, 52.66], [6.84, 7.47, 51.42], [0.67, 2.41, 51.42], [3.75, 4.94, 51.02], [8.85, 10.03, 51.5], [2.52, 3.21, 50.61], [0.05, 8.62, 50.35], [7.46, 1.26, 50.35], [4.99, 6.68, 50.61], [9.83, 3.86, 50.33], [7.87, 6.01, 50.34], [7.41, 8.67, 49.82], [2.47, 5.99, 49.84], [0.11, 1.21, 49.82], [5.05, 3.89, 49.85], [8.7, 2.48, 49.11], [9.0, 7.39, 49.11], [3.79, 7.37, 48.9], [3.73, 2.5, 48.9], [6.4, 5.3, 49.0], [0.96, 9.76, 48.87], [1.11, 4.57, 48.99], [6.55, 0.12, 48.87], [0.18, 6.13, 47.9], [5.17, 8.81, 47.95], [7.34, 3.75, 47.9], [2.35, 1.07, 47.95], [4.76, 6.05, 47.62], [2.76, 3.82, 47.62], [7.92, 0.98, 47.54], [9.78, 8.89, 47.54], [5.11, 1.39, 47.65], [7.57, 6.5, 47.49], [10.13, 3.37, 47.48], [2.41, 8.49, 47.65], [3.76, 10.03, 46.75], [8.85, 4.94, 46.7], [0.88, 7.47, 46.37], [1.52, 2.39, 46.37], [6.64, 2.4, 46.37], [6.0, 7.48, 46.37], [8.85, 10.03, 45.98], [3.76, 4.94, 46.02], [7.53, 8.47, 45.22], [5.08, 3.37, 45.22], [2.44, 6.5, 45.22], [10.17, 1.4, 45.22], [7.87, 3.84, 45.11], [9.83, 6.03, 45.11], [4.76, 8.94, 45.1], [2.76, 0.94, 45.1], [2.31, 3.72, 44.78], [7.4, 1.08, 44.78], [5.21, 6.15, 44.78], [0.13, 8.8, 44.78], [3.76, 7.48, 43.77], [3.76, 2.39, 43.77], [8.85, 2.39, 43.77], [8.85, 7.48, 43.77], [1.21, 0.18, 43.77], [6.32, 4.6, 43.77], [6.32, 9.7, 43.77], [1.21, 5.27, 43.77], [5.21, 1.06, 42.76], [0.13, 3.7, 42.76], [2.31, 8.81, 42.76], [7.4, 6.17, 42.76], [9.83, 0.94, 42.43], [7.88, 8.93, 42.43], [2.76, 6.03, 42.43], [4.76, 3.85, 42.43], [10.17, 6.49, 42.32], [2.44, 1.41, 42.32], [5.08, 8.46, 42.32], [7.53, 3.38, 42.31], [8.85, 4.94, 41.53], [3.76, 10.03, 41.54], [5.97, 2.39, 41.2], [6.64, 7.49, 41.19], [1.55, 7.49, 41.2], [0.88, 2.39, 41.19], [3.76, 4.94, 40.86], [8.85, 10.03, 40.85], [2.44, 3.38, 40.07], [10.17, 8.46, 40.07], [7.53, 1.41, 40.07], [5.08, 6.49, 40.07], [2.78, 8.93, 39.96], [4.74, 0.94, 39.96], [9.85, 3.85, 39.95], [7.85, 6.03, 39.95], [7.4, 8.82, 39.63], [2.3, 6.17, 39.63], [0.12, 1.06, 39.63], [5.22, 3.7, 39.63], [8.85, 2.39, 38.62], [8.85, 7.49, 38.62], [3.76, 7.48, 38.62], [3.76, 2.39, 38.62], [6.3, 5.27, 38.62], [1.23, 9.7, 38.62], [1.23, 4.6, 38.62], [6.3, 0.18, 38.62], [0.12, 6.16, 37.61], [5.22, 8.8, 37.6], [7.4, 3.72, 37.6], [2.31, 1.08, 37.6], [4.74, 6.03, 37.28], [2.79, 3.84, 37.28], [7.85, 0.93, 37.28], [9.85, 8.94, 37.28], [5.08, 1.4, 37.16], [7.53, 6.5, 37.17], [10.17, 3.37, 37.17], [2.44, 8.47, 37.16], [3.76, 10.03, 36.44], [8.85, 4.94, 36.41], [0.9, 7.48, 36.04], [1.56, 2.4, 36.03], [6.62, 2.39, 36.04], [5.96, 7.47, 36.03], [8.85, 10.03, 35.64], [3.76, 4.94, 35.69], [7.5, 8.5, 34.75], [5.07, 3.38, 34.94], [2.45, 6.5, 34.94], [0.02, 1.38, 34.75], [7.85, 3.84, 34.83], [9.85, 6.04, 34.83], [4.7, 8.92, 34.88], [2.83, 0.96, 34.88], [2.29, 3.72, 34.51], [7.42, 1.08, 34.46], [5.23, 6.15, 34.51], [0.1, 8.8, 34.46], [3.83, 7.42, 33.38], [3.7, 2.46, 33.39], [8.81, 2.55, 33.52], [8.9, 7.33, 33.52], [1.45, 0.13, 33.56], [6.26, 4.62, 33.44], [6.07, 9.75, 33.56], [1.27, 5.26, 33.43], [5.21, 1.14, 32.43], [10.11, 3.87, 32.57], [2.32, 8.75, 32.43], [7.59, 6.01, 32.57], [2.74, 6.06, 32.17], [4.78, 3.83, 32.18], [10.17, 6.59, 31.94], [2.44, 1.28, 32.17], [5.08, 8.6, 32.17], [7.54, 3.3, 31.94], [8.85, 4.94, 31.31], [3.76, 10.04, 31.18], [5.8, 2.55, 30.96], [1.72, 7.35, 30.95], [2.97, 8.63, 29.75], [4.55, 1.28, 29.75]], "largest_force_eV_per_A": 0.019}, "notes_on_the_results": {"known_limit": "Where our DFT code holds a lanthanide's 4f shell in the core, it uses pslibrary's PAW files with an added f projector. That projector was set by agreement with VASP, so a repeat in VASP isn't wholly independent. ", "warnings": ["Alone, the slab of Lu₂O₃ has states deep in its gap, as a face that isn't fully reconstructed does. Its bare levels, the dipole and the work may therefore be far from a real surface's, and so may the line-up where the crystals hardly bond.", "The joined cell has rearranged, moving an atom of Ge in GeAsSe by 1.2 Å, and another search could end elsewhere."]}, "run_times": ["structure search with the learned potential PET-MAD and D3 (256 atoms): 966 s on 16 vCPUs (AMD EPYC).", "r²SCAN+rVV10 potentials and edges of a bulk crystal in our DFT code (24 atoms): 32 s on 16 vCPUs (Intel Xeon).", "HSE06 band edges of a bulk crystal in our DFT code (24 atoms): 33 s on 60 vCPUs (Intel Xeon).", "r²SCAN+rVV10 potentials and edges of a bulk crystal in our DFT code (40 atoms): 13 s on 16 vCPUs (AMD EPYC).", "HSE06 band edges of a bulk crystal in our DFT code (40 atoms): 102 s on 60 vCPUs (AMD EPYC).", "r²SCAN+rVV10 relaxation of a slab in our DFT code, 5 runs (256 atoms): 4,171 to 6,415 s each on 60 vCPUs (Intel Xeon).", "r²SCAN+rVV10 single point of a slab in our DFT code, 2 runs (256 atoms): 1,208 to 1,520 s each on 60 vCPUs (Intel Xeon).", "r²SCAN+rVV10 relaxation of a slab in our DFT code (96 atoms): 74 s on 16 vCPUs (AMD EPYC).", "r²SCAN+rVV10 single point of a slab in our DFT code (96 atoms): 73 s on 16 vCPUs (AMD EPYC).", "r²SCAN+rVV10 relaxation of a slab in our DFT code, 2 runs (160 atoms): 1,223 to 1,322 s each on 16 vCPUs (Intel Xeon).", "r²SCAN+rVV10 single point of a slab in our DFT code, 2 runs (160 atoms): 371 to 436 s each on 16 vCPUs (Intel Xeon)."]}